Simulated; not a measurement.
{"formula": "MoRh6In", "space_group": "P4/mmm", "property": "orbital make-up of the electronic states", "method": {"name": "r²SCAN, with Löwdin's projections of the states", "program": "our DFT code", "known_error": "In our tests on 61 crystals, our DFT code and VASP agreed within 0.05 eV on a centre and 1 point on a share nine times in ten, but another choice of orbitals often changes a share by 10 to 60% of itself, and typically moves a centre by 0.1 eV, or by 0.3 for an early metal's d and 0.7 for a metal's p."}, "notes": ["Our DFT code projects the states on free atoms' orbitals, made orthogonal by Löwdin's method, and our own script averages over energy, so counts and shares are approximate.", "A shell's centre is the mean energy of the middle 80% of its filled states, over all its element's atoms, and its marks are the means around their 10% and 90% points. Its count includes its share of the bonds, so a formally empty shell has one too.", "Energies are from the Fermi level, and states are counted down to −12 eV, or −17 for Mo 4d, In 5s and In 5p. A shell may have gaps between its marks, so its centre is a mean and needn't be a level. Weight in a distant band can pull a mark far out, and the centre too.", "Densities of states are of both spins, and are converged to about 5%, except beside narrow peaks and in dips. Those at the Fermi level are averaged over about 0.1 eV, so beside a steep edge they take in its tail.", "The rest of the states lies in shells that aren't named, such as most elements' outer s, or in no orbital, as between the atoms. Most metals' empty p shells aren't projected on, so their neighbours' counts and shares take in part of that weight.", "These states are calculated without spin–orbit coupling, which would split In 5p."], "values": {"filled_shells": {"Mo 4d": {"electrons_per_atom": 5.0, "centre_eV": -3.36, "lower_mark_eV": -5.5, "upper_mark_eV": -0.9}, "Rh 4d": {"electrons_per_atom": 8.2, "centre_eV": -2.78, "lower_mark_eV": -5.1, "upper_mark_eV": -0.7}, "In 5s": {"electrons_per_atom": 1.1, "centre_eV": -6.33, "lower_mark_eV": -8.2, "upper_mark_eV": -1.1}, "In 5p": {"electrons_per_atom": 2.1, "centre_eV": -3.72, "lower_mark_eV": -6.0, "upper_mark_eV": -1.2}}, "states_at_the_fermi_level_per_eV_per_atom": 0.67, "mean_states_per_eV_per_atom_in_ranges_from_the_fermi_level": {"−1.5 to 0 eV": 1.23, "−0.3 to 0 eV": 0.89, "0 to 0.3 eV": 0.62, "0 to 1.5 eV": 0.76}, "shares_at_the_fermi_level_percent": {"Rh 4d": 74, "Mo 4d": 11, "In 5p": 2, "In 5s": 1, "the rest": 11}, "states_at_the_fermi_level_per_eV_per_atom_of_its_element": {"Mo 4d": 0.61, "Rh 4d": 0.66, "In 5s": 0.068, "In 5p": 0.13}}, "structure": {"cell": {"a": 3.87, "c": 7.779}, "sites": [["Mo", "1a", 0, 0, 0], ["Rh", "1c", 0.5, 0.5, 0], ["Rh", "1d", 0.5, 0.5, 0.5], ["Rh", "4i", 0, 0.5, 0.2362], ["In", "1b", 0, 0, 0.5]], "relaxed_in": "r²SCAN", "starting_structure": "a guess, made by putting other elements into another crystal's structure, and relaxing or resizing it with learned potentials"}, "ground_state": {"method": "r²SCAN", "program": "our DFT code", "energy_above_hull_meV_per_atom": 0, "magnetic_order": "none"}, "notes_on_the_results": {"notes": ["Within 1.5 eV of the Fermi level the density of states, per eV and atom and averaged over about 0.1 eV, is highest (1.82) at −1.15 eV. Within 1.5 eV of the Fermi level it is lowest (0.57) at +0.25 eV."]}, "run_times": {"this_property": ["Our DFT code, r²SCAN single point with density of states (8 atoms, 405 k-points, 2,601-point k-mesh for the density of states): 16 s on 16 vCPUs (AMD EPYC)."]}}